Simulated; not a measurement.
{"series": "Wet etching by HF with acetic acid, with 3 further water molecules: Si–NH₂, with NH₂ or OH on the centre", "what_changes": "the number of OH groups on the centre", "about": "These values are gathered from the members' own records, and the series may have further members that aren't given here. A pair of members is compared in the methods that have both. The methods disagree on it if two put it in opposite orders, each by more than any stated margin, and it's otherwise too close to tell if one is within that margin. Signs are counted likewise. A percentage is null where the mean size is within the margin. Agreement between methods doesn't show that they're right.", "quantities": [{"quantity": "the free-energy barrier at 25 °C, in kJ/mol, as the largest rise from the separate reactants, their complex or an intermediate", "methods_and_checks": ["Each cluster is a free molecule, whose name gives the bond that breaks after a dash, or as atoms 1 and 2 of its SMILES, and one step's rate isn't a film's etch rate. The functionals' values are def2-TZVPD single points by PySCF 2.15.1, in SMD water unless another continuum is named, on B3LYP-D4's structures, which a learned potential proposed, and with B3LYP-D4's vibrations. Any CCSD(T) is Psi4 1.11's DLPNO, with MP2's correction to the basis limit and ωB97M-V's solvation. The separate reactants are the cluster alone, and the etchant with its waters, each at 1 mol/L but for water, which is pure. Every method's barrier is along the path whose top is the lowest found by ωB97M-V, though it may start from a minimum beside that path, and every method's highest free energy is on that same path, which needn't be the lowest by the other methods. These calculations missed their check against measurements. ωB97M-V's barriers are 13 kJ/mol (17%) off on average for molecules in water, and order 49 of 53 clearly different pairs rightly, but its differences are about as far off as the measured ones are large. Against films' etch rates it's 27 kJ/mol (30%) off for Si, Ge and their compounds, and 44 (54%) too low for metals' oxides. It orders only 24 of 35 clear pairs of films rightly, and wrongly makes nitride faster than silica in dilute HF, and Ge slower than Si in H₂O₂.", "The etchant's parts start together, and the cost of bringing them together from a dilute bath is left out."], "members": [{"member": "Si(NH₂)₃–NH₂", "note": "Associative. Its zero leaves out the coming together of C₂H₄O₂ and HF from a dilute bath, whose free energy is +5 kJ/mol by ωB97M-V at 1 mol/L, from three waters round each.", "ωB97M-V": 39.4, "PBE0-D3(BJ)": 41.4, "r²SCAN-D4": 38.9, "LC-ωPBE-D3(BJ)": 44.1, "ωB97M-V in C-PCM": 42.0}, {"member": "Si(OH)₃–NH₂", "note": "Associative. Its zero leaves out the coming together of C₂H₄O₂ and HF from a dilute bath, whose free energy is +5 kJ/mol by ωB97M-V at 1 mol/L, from three waters round each.", "ωB97M-V": 13.6, "PBE0-D3(BJ)": 17.6, "r²SCAN-D4": 14.2, "LC-ωPBE-D3(BJ)": 19.5, "ωB97M-V in C-PCM": 16.3}], "agreement": {"margin": 4.0, "all methods": {"on_each_member's_sign": {"agree": 2, "disagree": 0}, "on_each_pair's_order": {"agree": 1, "disagree": 0}}, "PBE0-D3(BJ) against ωB97M-V": {"on_each_member's_sign": {"agree": 2, "disagree": 0}, "on_each_pair's_order": {"agree": 1, "disagree": 0}, "mean_difference": 3.0, "mean_absolute_difference_as_percent_of_the_mean_size": 11.3, "mean_absolute_difference_in_changes_between_members_as_percent_of_their_mean_size": 7.8}, "r²SCAN-D4 against ωB97M-V": {"on_each_member's_sign": {"agree": 2, "disagree": 0}, "on_each_pair's_order": {"agree": 1, "disagree": 0}, "mean_difference": 0.05, "mean_absolute_difference_as_percent_of_the_mean_size": 2.1, "mean_absolute_difference_in_changes_between_members_as_percent_of_their_mean_size": 4.3}, "LC-ωPBE-D3(BJ) against ωB97M-V": {"on_each_member's_sign": {"agree": 2, "disagree": 0}, "on_each_pair's_order": {"agree": 1, "disagree": 0}, "mean_difference": 5.3, "mean_absolute_difference_as_percent_of_the_mean_size": 20.0, "mean_absolute_difference_in_changes_between_members_as_percent_of_their_mean_size": 4.7}, "ωB97M-V in C-PCM against ωB97M-V": {"on_each_member's_sign": {"agree": 2, "disagree": 0}, "on_each_pair's_order": {"agree": 1, "disagree": 0}, "mean_difference": 2.65, "mean_absolute_difference_as_percent_of_the_mean_size": 10.0, "mean_absolute_difference_in_changes_between_members_as_percent_of_their_mean_size": 0.4}}}, {"quantity": "the path's highest free energy above the separate reactants at 25 °C, in kJ/mol", "methods_and_checks": ["Each cluster is a free molecule, whose name gives the bond that breaks after a dash, or as atoms 1 and 2 of its SMILES, and one step's rate isn't a film's etch rate. The functionals' values are def2-TZVPD single points by PySCF 2.15.1, in SMD water unless another continuum is named, on B3LYP-D4's structures, which a learned potential proposed, and with B3LYP-D4's vibrations. Any CCSD(T) is Psi4 1.11's DLPNO, with MP2's correction to the basis limit and ωB97M-V's solvation. The separate reactants are the cluster alone, and the etchant with its waters, each at 1 mol/L but for water, which is pure. Every method's barrier is along the path whose top is the lowest found by ωB97M-V, though it may start from a minimum beside that path, and every method's highest free energy is on that same path, which needn't be the lowest by the other methods. These calculations missed their check against measurements. ωB97M-V's barriers are 13 kJ/mol (17%) off on average for molecules in water, and order 49 of 53 clearly different pairs rightly, but its differences are about as far off as the measured ones are large. Against films' etch rates it's 27 kJ/mol (30%) off for Si, Ge and their compounds, and 44 (54%) too low for metals' oxides. It orders only 24 of 35 clear pairs of films rightly, and wrongly makes nitride faster than silica in dilute HF, and Ge slower than Si in H₂O₂.", "The etchant's parts start together, and the cost of bringing them together from a dilute bath is left out."], "members": [{"member": "Si(NH₂)₃–NH₂", "ωB97M-V": -4.4, "PBE0-D3(BJ)": -1.6, "r²SCAN-D4": -7.2, "LC-ωPBE-D3(BJ)": -4.4, "ωB97M-V in C-PCM": 11.6}, {"member": "Si(OH)₃–NH₂", "ωB97M-V": 1.8, "PBE0-D3(BJ)": 0.4, "r²SCAN-D4": -6.8, "LC-ωPBE-D3(BJ)": 1.7, "ωB97M-V in C-PCM": 1.5}], "agreement": {"margin": 4.0, "all methods": {"on_each_member's_sign": {"agree": 0, "disagree": 1, "too_close_to_tell": 1}, "on_each_pair's_order": {"agree": 0, "disagree": 1}}, "PBE0-D3(BJ) against ωB97M-V": {"on_each_member's_sign": {"agree": 0, "disagree": 0, "too_close_to_tell": 2}, "on_each_pair's_order": {"agree": 0, "disagree": 0, "too_close_to_tell": 1}, "mean_difference": 0.7, "mean_absolute_difference_as_percent_of_the_mean_size": null, "mean_absolute_difference_in_changes_between_members_as_percent_of_their_mean_size": 67.7}, "r²SCAN-D4 against ωB97M-V": {"on_each_member's_sign": {"agree": 1, "disagree": 0, "too_close_to_tell": 1}, "on_each_pair's_order": {"agree": 0, "disagree": 0, "too_close_to_tell": 1}, "mean_difference": -5.7, "mean_absolute_difference_as_percent_of_the_mean_size": null, "mean_absolute_difference_in_changes_between_members_as_percent_of_their_mean_size": 93.5}, "LC-ωPBE-D3(BJ) against ωB97M-V": {"on_each_member's_sign": {"agree": 1, "disagree": 0, "too_close_to_tell": 1}, "on_each_pair's_order": {"agree": 1, "disagree": 0}, "mean_difference": -0.05, "mean_absolute_difference_as_percent_of_the_mean_size": null, "mean_absolute_difference_in_changes_between_members_as_percent_of_their_mean_size": 1.6}, "ωB97M-V in C-PCM against ωB97M-V": {"on_each_member's_sign": {"agree": 0, "disagree": 1, "too_close_to_tell": 1}, "on_each_pair's_order": {"agree": 0, "disagree": 1}, "mean_difference": 7.85, "mean_absolute_difference_as_percent_of_the_mean_size": null, "mean_absolute_difference_in_changes_between_members_as_percent_of_their_mean_size": 262.9}}}]}